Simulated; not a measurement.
{"series": "Wet etching by peracetic acid with HF, as an oxidant, with 3 further water molecules: Si–H, with H or F on the centre", "what_changes": "the number of F groups on the centre", "about": "These values are gathered from the members' own records, and the series may have further members that aren't given here. A pair of members is compared in the methods that have both. The methods disagree on it if two put it in opposite orders, each by more than any stated margin, and it's otherwise too close to tell if one is within that margin. Signs are counted likewise. A percentage is null where the mean size is within the margin. Agreement between methods doesn't show that they're right.", "quantities": [{"quantity": "the free-energy barrier at 25 °C, in kJ/mol, as the largest rise from the separate reactants, their complex or an intermediate", "methods_and_checks": ["Each cluster is a free molecule, whose name gives the bond that breaks after a dash, or as atoms 1 and 2 of its SMILES, and one step's rate isn't a film's etch rate. The functionals' values are def2-TZVPD single points by PySCF 2.15.1, in SMD water unless another continuum is named, on B3LYP-D4's structures, which a learned potential proposed, and with B3LYP-D4's vibrations. Any CCSD(T) is Psi4 1.11's DLPNO, with MP2's correction to the basis limit and ωB97M-V's solvation. The separate reactants are the cluster alone, and the etchant with its waters, each at 1 mol/L but for water, which is pure. Every method's barrier is along the path whose top is the lowest found by ωB97M-V, though it may start from a minimum beside that path, and every method's highest free energy is on that same path, which needn't be the lowest by the other methods. These calculations missed their check against measurements. ωB97M-V's barriers are 13 kJ/mol (17%) off on average for molecules in water, and order 49 of 53 clearly different pairs rightly, but its differences are about as far off as the measured ones are large. Against films' etch rates it's 27 kJ/mol (30%) off for Si, Ge and their compounds, and 44 (54%) too low for metals' oxides. It orders only 24 of 35 clear pairs of films rightly, and wrongly makes nitride faster than silica in dilute HF, and Ge slower than Si in H₂O₂.", "In our oxidations by peroxides, ωB97M-V is on average 14 kJ/mol (about 12% of the barrier) above CCSD(T) at 100 highest saddles whose O–O is over 1.7 Å, by up to 49, but on average level with it at 292 shorter ones. So a barrier with a long O–O is probably too high, and its choice between two mechanisms with unlike O–O lengths is unreliable.", "The products' complex is the lowest oxidised form that was found, which may lie further steps beyond the last saddle.", "The etchant's parts start together, and the cost of bringing them together from a dilute bath is left out."], "members": [{"member": "SiH₃–H", "note": "Oxidation in one step. Its zero leaves out the coming together of C₂H₄O₃ and HF from a dilute bath, whose free energy is +7 kJ/mol by ωB97M-V at 1 mol/L, from three waters round each.", "ωB97M-V": 139.7, "PBE0-D3(BJ)": 116.0, "r²SCAN-D4": 84.9, "LC-ωPBE-D3(BJ)": 154.0, "CCSD(T)": 136.4, "ωB97M-V in C-PCM": 151.1}, {"member": "SiF₃–H", "note": "Oxidation in several steps. Its zero leaves out the coming together of C₂H₄O₃ and HF from a dilute bath, whose free energy is +7 kJ/mol by ωB97M-V at 1 mol/L, from three waters round each.", "ωB97M-V": 74.8, "LC-ωPBE-D3(BJ)": 89.6, "ωB97M-V in C-PCM": 86.8}]}, {"quantity": "the path's highest free energy above the separate reactants at 25 °C, in kJ/mol", "methods_and_checks": ["Each cluster is a free molecule, whose name gives the bond that breaks after a dash, or as atoms 1 and 2 of its SMILES, and one step's rate isn't a film's etch rate. The functionals' values are def2-TZVPD single points by PySCF 2.15.1, in SMD water unless another continuum is named, on B3LYP-D4's structures, which a learned potential proposed, and with B3LYP-D4's vibrations. Any CCSD(T) is Psi4 1.11's DLPNO, with MP2's correction to the basis limit and ωB97M-V's solvation. The separate reactants are the cluster alone, and the etchant with its waters, each at 1 mol/L but for water, which is pure. Every method's barrier is along the path whose top is the lowest found by ωB97M-V, though it may start from a minimum beside that path, and every method's highest free energy is on that same path, which needn't be the lowest by the other methods. These calculations missed their check against measurements. ωB97M-V's barriers are 13 kJ/mol (17%) off on average for molecules in water, and order 49 of 53 clearly different pairs rightly, but its differences are about as far off as the measured ones are large. Against films' etch rates it's 27 kJ/mol (30%) off for Si, Ge and their compounds, and 44 (54%) too low for metals' oxides. It orders only 24 of 35 clear pairs of films rightly, and wrongly makes nitride faster than silica in dilute HF, and Ge slower than Si in H₂O₂.", "In our oxidations by peroxides, ωB97M-V is on average 14 kJ/mol (about 12% of the barrier) above CCSD(T) at 100 highest saddles whose O–O is over 1.7 Å, by up to 49, but on average level with it at 292 shorter ones. So a barrier with a long O–O is probably too high, and its choice between two mechanisms with unlike O–O lengths is unreliable.", "The products' complex is the lowest oxidised form that was found, which may lie further steps beyond the last saddle.", "The etchant's parts start together, and the cost of bringing them together from a dilute bath is left out."], "members": [{"member": "SiH₃–H", "ωB97M-V": 139.7, "PBE0-D3(BJ)": 116.0, "r²SCAN-D4": 84.9, "LC-ωPBE-D3(BJ)": 154.0, "CCSD(T)": 136.4, "ωB97M-V in C-PCM": 151.1}, {"member": "SiF₃–H", "ωB97M-V": 72.3, "LC-ωPBE-D3(BJ)": 88.6, "ωB97M-V in C-PCM": 86.8}]}]}